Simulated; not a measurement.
{"series": "Local modes of Si_Zr–O_i in monoclinic ZrO₂, by charge", "what_changes": "the charge", "about": "These values are gathered from the members' own records, and the series may have further members that aren't given here. A pair of members is compared in the methods that have both. The methods disagree on it if two put it in opposite orders, each by more than any stated margin, and it's otherwise too close to tell if one is within that margin. Signs are counted likewise. A percentage is null where the mean size is within the margin. Agreement between methods doesn't show that they're right.", "quantities": [{"quantity": "the harmonic wavenumber of the highest local vibrational mode of the defect's light atoms and their neighbours, in cm⁻¹", "methods_and_checks": ["Plane-wave PAW DFT in VASP, by finite displacements, in cells of 64 to 224 sites. Each method relaxes the defect itself, on one fixed lattice. A mode counts as local only outside the host's phonon bands, so a defect with none may still vibrate faster than one whose mode lies in a gap between them. Another method's value is for the mode that is highest in r²SCAN, though it may not be that method's own highest. It's r²SCAN's value times their ratio, which may be from a smaller cell or fewer k-points. A small v is a vacancy. For modes of heavier atoms, r²SCAN passed a check against 45 measured lines in semiconductors, with none in an oxide. It found no mode for one. Its harmonic values of the rest were 2.0% off on average and 9% at worst, and its changes between defects in one host were 8% off, with the right sign in 269 of the 270 that were over 3%. HSE06 was about 2% off, and PBEsol and RPBE 3 to 4% too low."], "members": [{"member": "-2", "note": "In r²SCAN it lies 20% above the host's phonon bands. The light atom with the largest share is Si (18%), which is nearest to O at 1.63 Å and O at 1.65 Å.", "r²SCAN": 966.0, "HSE06": 967.0, "PBEsol": 932.0, "RPBE": 944.0}, {"member": "0", "note": "In r²SCAN it lies 19% above the host's phonon bands. The light atom with the largest share is O (53%), which is nearest to O at 1.45 Å and Si at 1.76 Å. Its form may be metastable in r²SCAN.", "r²SCAN": 960.0, "HSE06": 1053.0, "PBEsol": 943.0, "RPBE": 919.0}, {"member": "+1", "note": "In r²SCAN it lies 33% above the host's phonon bands. The light atom with the largest share is O (50%), which is nearest to O at 1.35 Å and Si at 1.83 Å.", "r²SCAN": 1068.0, "HSE06": 1246.0, "PBEsol": 1040.0, "RPBE": 1012.0}], "agreement": {"margin": 10.0, "all methods": {"on_each_member's_sign": {"agree": 3, "disagree": 0}, "on_each_pair's_order": {"agree": 2, "disagree": 1}}, "HSE06 against r²SCAN": {"on_each_member's_sign": {"agree": 3, "disagree": 0}, "on_each_pair's_order": {"agree": 2, "disagree": 0, "too_close_to_tell": 1}, "mean_difference": 90.7, "mean_absolute_difference_as_percent_of_the_mean_size": 9.1, "mean_absolute_difference_in_changes_between_members_as_percent_of_their_mean_size": 163.9}, "PBEsol against r²SCAN": {"on_each_member's_sign": {"agree": 3, "disagree": 0}, "on_each_pair's_order": {"agree": 2, "disagree": 0, "too_close_to_tell": 1}, "mean_difference": -26.3, "mean_absolute_difference_as_percent_of_the_mean_size": 2.6, "mean_absolute_difference_in_changes_between_members_as_percent_of_their_mean_size": 15.7}, "RPBE against r²SCAN": {"on_each_member's_sign": {"agree": 3, "disagree": 0}, "on_each_pair's_order": {"agree": 2, "disagree": 0, "too_close_to_tell": 1}, "mean_difference": -39.7, "mean_absolute_difference_as_percent_of_the_mean_size": 4.0, "mean_absolute_difference_in_changes_between_members_as_percent_of_their_mean_size": 31.5}}}]}